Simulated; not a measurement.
{"material": "Pnma MgB₄(100) on R-3m Bi₂Te₂Se(0001)", "family": "junctions of semiconductors and insulators", "design": {"substrate": "Bi2Te2Se", "film": "MgB4", "fit": 1}, "method": "One abrupt interface between two stoichiometric slabs in vacuum, at 0 K, with the film strained to the substrate. Indices are on the axes of each space group's standard setting. Each crystal was relaxed beforehand in r²SCAN+rVV10 in VASP. The learned potential PET-MAD ranked its faces and endings, and with D3 chose the arrangement, and but for magnetic metals and some other magnets set the film's thinning and inner displacements and each slab's far face, which DFT holds as they are. r²SCAN+rVV10 in our DFT code (PAW, 480 eV, dipole correction) relaxed up to 6 Å on each side of the interface, and the same atoms of each slab alone, for up to three pairs of endings. The values are those of the pair with the highest work of separation less the cost of its two cuts, which is the potential's less what the bare slabs gain in DFT. Band edges are those of the unstrained bulk crystals in HSE06, plus any spin–orbit shift, lined up by the atoms' potentials in each slab's middle, and followed to the interface along any field there. The spin–orbit shifts of Bi₂Te₂Se are HSE06's own, on that build. They're how far the whole zone's edges move, against the mean potential, when the coupling is turned on. A bare slab's levels follow its field only until a band edge reaches the Fermi level, but the dipole follows it all the way, as the joined cell's levels do.", "check_against_measurements": {"summary": "The valence offsets were compared with published measurements on 103 pairs, whatever face was measured, and the conduction offsets on 40, many of them derived from measured gaps. They were 0.91 and 0.93 eV off (root mean square). Half of the valence offsets were within 0.38 eV, but 19 missed by over 1 eV, and the worst by 3.9 eV. Sorted afterwards, those with a face that is said to be made neutral by a partly filled plane, or with a warning of a field, did no better than predicting no change, and those with a gap of over 6 eV were about 1.2 eV off. The work and the dipole are unchecked. About a fifth of the library was added after this comparison: most of its magnets, ordered alloys and semimetals, every crystal of over 24 atoms, and those with Pr, Nd or a noble gas.", "properties": {"valence offset": {"bar": "missed, with a mean error in a change of 0.92 eV, against a bar of 0.35 and 1.76 for predicting no change", "least_change_taken_as_resolved": "0.95 eV"}, "conduction offset": {"bar": "missed, with a mean error in a change of 0.70 eV, against a bar of 0.35 and 1.42 for predicting no change", "least_change_taken_as_resolved": "0.95 eV"}}}, "known_limit": "Our DFT code often warns that a k-mesh, which is shifted off Γ, lacks the crystal's symmetry. For 107 bulk crystals with that warning, the HSE06 gaps were within 0.1 eV of VASP's. Its effect on the slabs is untested.", "warnings": ["Nothing tests how far the two crystals would react in time, or whether this interface could be grown. Other faces, endings or oxygen contents can give very different values."], "caution": "Some of these results are doubtful; see the notes after them.", "substrate": {"formula": "Bi2Te2Se", "space_group": "R-3m", "lattice_lengths_A": [4.306, 4.306, 30.945], "face": "(0001)", "cells_in_the_ending": 1, "outer_planes_before_relaxing": "Te, Bi at 1.8 Å", "on_the_relaxed_bare_face": "each element's outermost atom lies at a depth of 0.0 Å for Te, 1.8 Å for Bi and 3.6 Å for Se", "hse06_gap_eV": 0.24, "r2scan_rvv10_gap_without_spin_orbit_coupling_eV": 0.54, "spin_orbit_coupling_included": true, "bare_ionisation_energy_eV": 5.41, "bare_electron_affinity_eV": 5.17}, "film": {"formula": "MgB4", "space_group": "Pnma", "lattice_lengths_A": [5.467, 4.377, 7.393], "face": "(100)", "cells_in_the_ending": 1, "outer_planes_before_relaxing": "MgB, B₂ at 0.5 Å, B at 1.0 Å, B at 1.3 Å", "on_the_relaxed_bare_face": "each element's outermost atom lies at a depth of 0.0 Å for B and 0.0 Å for Mg", "note": "The lattice lengths are the unstrained crystal's, and the bare levels the strained film's.", "hse06_gap_eV": 0.66, "r2scan_rvv10_gap_without_spin_orbit_coupling_eV": 0.44, "spin_orbit_coupling_included": false, "bare_ionisation_energy_eV": null, "bare_electron_affinity_eV": null}, "fit": "1 cell of MgB₄(100) on 2 of Bi₂Te₂Se(0001), with [010] along [1-210], in 32.1 Å² and 110 atoms; the film is strained by +0.9% and −1.6% in the plane and −0.5% along its normal", "values": {"valence_offset_eV": null, "conduction_offset_eV": null, "work_of_separation_J_per_m2": 0.4, "shortest_distance_across_A": 2.73, "interface_dipole_eV": null, "alignment": null}, "standard_errors": {"valence_offset_eV": null, "conduction_offset_eV": null, "interface_dipole_eV": null}, "definitions": {"valence_offset_eV": "The film's valence edge less the substrate's.", "conduction_offset_eV": "The film's conduction edge less the substrate's.", "work_of_separation_J_per_m2": "The energy to part the interface into two relaxed slabs, with the film still strained.", "shortest_distance_across_A": "The shortest distance between an atom of the substrate and one of the film.", "interface_dipole_eV": "How far joining raises the film's levels against the substrate's, from where a common vacuum level puts them.", "standard_errors": "Rough allowances for tied endings, a field in a slab, charge in r²SCAN's bands or a semimetal's gap on the k-mesh. They aren't statistical, and leave out the method's own error."}, "search": ["the learned potential PET-MAD, with D3's dispersion, relaxed 32 placings, and has a work of separation of 0.57 J/m² for this one", "Bi₂Te₂Se ends, before relaxing and in one cell of its face, in Te, Bi at 1.8 Å", "MgB₄ ends, before relaxing and in one cell of its face, in MgB, B₂ at 0.5 Å, B at 1.0 Å, B at 1.3 Å"], "other_endings": [], "bonding": "shortest distance across 2.73 Å (B–Te, the film's atom first); contacts within 1.17 times their covalent radii and 0.7 Å of both atoms' shortest: none", "structure": {"cell_A": [[4.306, 0.0, 0.0], [0.0, 7.459, 0.0], [0.0, 0.0, 64.0]], "symbols": "Te Bi Se Bi Te Te Bi Se Bi Te Te Bi Se Bi Te Te Bi Se Bi Te Te Bi Se Bi Te Te Bi Se Bi Te Mg B B B B B B B B Mg Mg B B B B B B B B Mg Mg B B B B B B B B Mg Mg B B B B B B B B Mg Mg B B B B B B B B Mg Mg B B B B B B B B Mg Mg B B B B B B B B Mg Mg B B B B B B B B Mg", "substrate_atoms": 30, "positions_from_the_learned_potential_A": [[0.01, 0.0, 6.7], [2.16, 1.25, 8.45], [0.0, 2.49, 10.3], [4.31, 0.0, 12.14], [2.15, 1.24, 13.9], [0.0, 2.49, 17.0], [4.31, 0.0, 18.76], [2.15, 1.24, 20.61], [4.31, 2.49, 22.45], [2.15, 3.73, 24.21], [2.15, 1.24, 27.32], [4.31, 2.49, 29.08], [4.3, 0.04, 30.96], [2.14, 1.18, 32.84], [4.3, 2.56, 34.52], [2.16, 3.73, 6.7], [0.01, 4.98, 8.45], [2.16, 6.22, 10.3], [2.15, 3.73, 12.14], [4.31, 4.97, 13.9], [2.15, 6.22, 17.0], [2.15, 3.73, 18.76], [4.31, 4.97, 20.61], [2.15, 6.22, 22.45], [4.31, 7.46, 24.21], [0.0, 4.97, 27.32], [2.15, 6.22, 29.08], [2.15, 3.71, 30.98], [4.3, 4.92, 32.65], [2.15, 6.12, 34.56], [2.16, 4.19, 57.29], [2.15, 0.62, 57.3], [1.35, 2.02, 57.28], [2.97, 2.02, 57.27], [2.16, 6.46, 56.82], [0.0, 2.85, 56.82], [0.82, 5.77, 56.06], [3.49, 5.76, 56.06], [0.0, 4.2, 55.77], [0.01, 0.48, 56.07], [2.16, 2.45, 55.0], [2.16, 6.3, 54.99], [1.33, 4.73, 54.68], [2.99, 4.73, 54.68], [2.16, 0.3, 54.14], [0.0, 4.03, 53.92], [0.83, 1.01, 53.41], [3.49, 1.01, 53.41], [0.01, 2.59, 52.96], [0.01, 6.24, 52.94], [2.16, 4.2, 52.4], [2.16, 0.38, 52.37], [1.33, 1.95, 51.94], [2.98, 1.95, 51.94], [2.16, 6.37, 51.46], [0.01, 2.64, 51.15], [0.83, 5.68, 50.67], [3.49, 5.68, 50.67], [0.01, 4.11, 50.24], [0.0, 0.46, 50.21], [2.16, 2.5, 49.68], [2.16, 6.31, 49.65], [1.33, 4.75, 49.22], [2.99, 4.74, 49.22], [2.16, 0.34, 48.75], [0.01, 4.06, 48.43], [0.83, 1.02, 47.96], [3.49, 1.02, 47.96], [0.01, 2.59, 47.52], [0.01, 6.24, 47.5], [2.16, 4.2, 46.96], [2.16, 0.38, 46.94], [1.33, 1.95, 46.5], [2.98, 1.95, 46.5], [2.16, 6.37, 46.02], [0.01, 2.64, 45.71], [0.83, 5.68, 45.23], [3.49, 5.68, 45.23], [0.01, 4.11, 44.8], [0.0, 0.46, 44.77], [2.16, 2.5, 44.25], [2.16, 6.31, 44.21], [1.33, 4.75, 43.78], [2.99, 4.74, 43.78], [2.16, 0.34, 43.31], [0.01, 4.06, 42.99], [0.83, 1.02, 42.52], [3.49, 1.02, 42.52], [0.01, 2.59, 42.08], [0.01, 6.24, 42.06], [2.17, 4.18, 41.42], [2.16, 0.41, 41.46], [1.34, 1.97, 41.04], [2.98, 1.97, 41.04], [2.16, 6.4, 40.53], [0.01, 2.67, 40.3], [0.83, 5.69, 39.77], [3.48, 5.69, 39.77], [0.0, 4.13, 39.42], [0.02, 0.47, 39.48], [2.16, 2.55, 38.37], [2.16, 6.26, 38.69], [1.33, 4.73, 38.34], [2.99, 4.72, 38.34], [2.16, 0.23, 37.72], [0.01, 4.01, 37.58], [0.79, 0.99, 37.28], [3.53, 0.98, 37.28], [0.0, 2.44, 36.9], [0.01, 6.24, 36.77]], "relaxed_positions_A": [[0.01, 0.0, 6.7], [2.16, 1.25, 8.45], [0.0, 2.49, 10.3], [4.31, 0.0, 12.14], [2.15, 1.24, 13.9], [0.0, 2.49, 17.0], [4.31, 0.0, 18.76], [2.15, 1.24, 20.61], [4.31, 2.49, 22.45], [2.15, 3.73, 24.21], [2.15, 1.24, 27.32], [4.31, 2.49, 29.08], [4.31, 0.03, 30.91], [2.15, 1.23, 32.78], [4.31, 2.52, 34.53], [2.16, 3.73, 6.7], [0.01, 4.98, 8.45], [2.16, 6.22, 10.3], [2.15, 3.73, 12.14], [4.31, 4.97, 13.9], [2.15, 6.22, 17.0], [2.15, 3.73, 18.76], [4.31, 4.97, 20.61], [2.15, 6.22, 22.45], [4.31, 7.46, 24.21], [0.0, 4.97, 27.32], [2.15, 6.22, 29.08], [2.15, 3.73, 30.95], [4.31, 4.92, 32.73], [2.15, 6.17, 34.58], [2.16, 4.12, 57.58], [2.16, 0.55, 57.59], [1.35, 1.96, 57.56], [2.97, 1.96, 57.56], [2.16, 6.4, 57.11], [0.01, 2.78, 57.11], [0.83, 5.7, 56.35], [3.49, 5.7, 56.35], [0.01, 4.14, 56.06], [0.01, 0.42, 56.36], [2.17, 2.39, 55.29], [2.16, 6.24, 55.28], [1.33, 4.67, 54.97], [2.99, 4.67, 54.97], [2.16, 0.24, 54.42], [0.01, 3.97, 54.2], [0.83, 0.94, 53.7], [3.49, 0.94, 53.7], [0.01, 2.52, 53.25], [0.01, 6.17, 53.23], [2.16, 4.13, 52.69], [2.16, 0.32, 52.66], [1.33, 1.89, 52.23], [2.99, 1.89, 52.23], [2.16, 6.3, 51.75], [0.01, 2.57, 51.44], [0.83, 5.62, 50.96], [3.49, 5.62, 50.96], [0.01, 4.05, 50.53], [0.01, 0.4, 50.5], [2.16, 2.44, 49.97], [2.16, 6.25, 49.94], [1.34, 4.68, 49.51], [2.99, 4.68, 49.51], [2.16, 0.27, 49.04], [0.01, 4.0, 48.72], [0.84, 0.96, 48.25], [3.49, 0.96, 48.25], [0.01, 2.52, 47.81], [0.01, 6.17, 47.79], [2.16, 4.13, 47.25], [2.16, 0.32, 47.22], [1.33, 1.89, 46.79], [2.99, 1.89, 46.79], [2.16, 6.3, 46.31], [0.01, 2.57, 46.0], [0.83, 5.62, 45.52], [3.49, 5.62, 45.52], [0.01, 4.05, 45.09], [0.01, 0.4, 45.06], [2.16, 2.44, 44.53], [2.16, 6.25, 44.5], [1.34, 4.68, 44.07], [2.99, 4.68, 44.07], [2.16, 0.27, 43.6], [0.01, 4.0, 43.28], [0.84, 0.96, 42.81], [3.49, 0.96, 42.81], [0.01, 2.52, 42.37], [0.01, 6.17, 42.35], [2.16, 4.07, 41.55], [2.16, 0.35, 41.77], [1.34, 1.91, 41.37], [2.99, 1.91, 41.37], [2.16, 6.36, 40.83], [0.01, 2.61, 40.6], [0.84, 5.65, 40.05], [3.49, 5.65, 40.05], [0.01, 4.06, 39.72], [0.01, 0.49, 39.69], [2.16, 2.68, 37.81], [2.16, 6.22, 38.99], [1.34, 4.64, 38.68], [2.99, 4.64, 38.68], [2.16, 0.1, 37.91], [0.01, 3.92, 37.9], [0.81, 0.85, 37.4], [3.52, 0.85, 37.4], [0.01, 2.29, 37.25], [0.01, 6.14, 37.13]], "largest_force_eV_per_A": 0.077}, "notes_on_the_results": {"warnings": ["Spin–orbit coupling may close or invert Bi₂Te₂Se's gap, so its edges may be out by a few tenths of an eV.", "The slab of MgB₄ carries a field. The values are less sure for that.", "Alone, the slab of MgB₄ has states deep in its gap, as a face that isn't fully reconstructed does. Its bare levels, the dipole and the work may therefore be far from a real surface's, and so may the line-up where the crystals hardly bond.", "The joined cell has rearranged, moving an atom of Mg in MgB₄ by 1.3 Å, and another search could end elsewhere.", "Alone, the slab of MgB₄ has rearranged, moving an atom of Mg by 1.3 Å, much as in the joined cell. Its bare levels are that slab's, and the work is measured against it.", "The comparison with measurements had no search of the whole zone, and took every spin–orbit shift from r²SCAN, so it doesn't test how the edges of Bi₂Te₂Se are found here."], "why_null": "Values of bare_ionisation_energy_eV, bare_electron_affinity_eV, valence_offset_eV, conduction_offset_eV, interface_dipole_eV and alignment that aren't known to be sound are left out."}, "run_times": ["structure search with the learned potential PET-MAD and D3 (110 atoms): 264 s on 16 vCPUs (AMD EPYC).", "r²SCAN+rVV10 potentials and edges of a bulk crystal in our DFT code, 2 runs (5 to 20 atoms): 4 to 8 s each on 16 vCPUs (AMD EPYC).", "HSE06 band edges of a bulk crystal in our DFT code, 2 runs (5 to 20 atoms): 6 to 10 s each on 16 vCPUs (AMD EPYC).", "r²SCAN+rVV10 relaxation of a slab in our DFT code, 3 runs (30 to 110 atoms): 33 to 791 s each on 16 vCPUs (Intel Xeon).", "r²SCAN+rVV10 single point of a slab in our DFT code, 3 runs (30 to 110 atoms): 29 to 199 s each on 16 vCPUs (AMD EPYC).", "HSE06 band edges of Bi₂Te₂Se, at listed points and over the zone, in our DFT code (5 atoms): 17 s on 16 vCPUs (Intel Xeon).", "HSE06 band edges of Bi₂Te₂Se over the zone, without and with spin–orbit coupling, each started from r²SCAN, in our DFT code (5 atoms): 172 s on 16 vCPUs (Intel Xeon).", "HSE06 band edges of MgB₄, at listed points and over the zone, in our DFT code (20 atoms): 13 s on 16 vCPUs (AMD EPYC)."]}